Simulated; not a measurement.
{"series": "Selective deposition: HfCl₄ [hafnium tetrachloride] on a layer of each inhibitor on bare Ru(0001)", "what_changes": "the inhibitor", "about": "These values are gathered from the members' own records, and the series may have further members that aren't given here. A pair of members is compared in the methods that have both. The methods disagree on it if two put it in opposite orders, each by more than any stated margin, and it's otherwise too close to tell if one is within that margin. Signs are counted likewise. A percentage is null where the mean size is within the margin. Agreement between methods doesn't show that they're right.", "quantities": [{"quantity": "the whole precursor's adsorption energy on the full layer, in eV", "methods_and_checks": ["Plane-wave PAW DFT on slabs in the DFT code. Learned potentials proposed the structures, r²SCAN+rVV10 converged them, and any other method is a single point on those. Energies have no zero-point terms. Each member has the fastest of its searched reactions, by transition-state theory at 250 °C and 10 Pa, so the sort can change along the series. A product can fall back until its by-product leaves, or until a further step uses it up, which is assumed to take a second. An H atom that splits off an arriving molecule on a metal is assumed not to return. The layer is one packing in a small periodic cell, on an ideal slab, and a missing molecule repeats in every cell. A real layer has a range of gaps, and boundaries and dirt, and can spread aside to make room. A co-reactant can also change it, as by hydrolysing a silane's remaining ligands. So these numbers don't say whether a real film grows. No barrier in a layer has been checked against a measurement. Forty cases on layers were searched again, from another seed and with twice the effort. In r²SCAN+rVV10, 76 bound states moved by 0.06 eV on average (5% of the binding), and three were lower by 0.2 to 0.9 eV. 126 reactions' tops moved by 0.15 eV (13% of their mean distance from the gas's level): 12 were lower by 0.2 to 1.3 eV, and 14 higher by 0.2 to 1.0. So the fastest rate at 250 °C moved over a hundredfold on 17 of 75 faces. Both searches share their potentials and their rules for sites, and can miss the same path. These are calculated steps on ideal slabs, and no forecast of whether or where a film grows, even where the methods agree. A rule that we built on such steps called 22 of 50 published cases of selective deposition rightly (44%), where always saying “no selectivity” gets 25."], "members": [{"member": "AcOH [acetic acid]", "r²SCAN+rVV10": -0.37, "rev-vdW-DF2": -0.31, "optB88-vdW": -0.47}, {"member": "BuCHCH₂ [1-hexene]", "r²SCAN+rVV10": -0.51, "rev-vdW-DF2": -0.42, "optB88-vdW": -0.68}, {"member": "BuCN [pentanenitrile]", "r²SCAN+rVV10": -2.29, "rev-vdW-DF2": -1.92, "optB88-vdW": -2.16}, {"member": "BuNH₂ [butylamine]", "rev-vdW-DF2": -0.81, "optB88-vdW": -1.04}, {"member": "CF₃COOH [trifluoroacetic acid]", "r²SCAN+rVV10": -0.35, "rev-vdW-DF2": -0.27, "optB88-vdW": -0.45}, {"member": "C₆H₆ [benzene]", "r²SCAN+rVV10": -0.58, "rev-vdW-DF2": -0.44, "optB88-vdW": -0.6}, {"member": "EtI [iodoethane]", "r²SCAN+rVV10": -0.58, "rev-vdW-DF2": -0.33, "optB88-vdW": -0.42}, {"member": "EtOH [ethanol]", "note": "It binds more strongly beyond a barrier to its entry.", "r²SCAN+rVV10": -0.37, "rev-vdW-DF2": -0.31, "optB88-vdW": -0.47}, {"member": "EtSH [ethanethiol]", "r²SCAN+rVV10": -0.41, "rev-vdW-DF2": -0.27, "optB88-vdW": -0.43}, {"member": "Et₂S [diethyl sulfide]", "r²SCAN+rVV10": -1.71, "rev-vdW-DF2": -1.4, "optB88-vdW": -1.57}, {"member": "Et₂S₂ [diethyl disulfide]", "note": "It binds more strongly beyond a barrier to its entry.", "r²SCAN+rVV10": -0.83, "rev-vdW-DF2": -0.43, "optB88-vdW": -0.64}, {"member": "HCOOH [formic acid]", "r²SCAN+rVV10": -1.16, "rev-vdW-DF2": -0.71, "optB88-vdW": -0.86}, {"member": "Hacac [acetylacetone (enol)]", "r²SCAN+rVV10": -1.33, "rev-vdW-DF2": -0.99, "optB88-vdW": -1.26}, {"member": "HexSH [hexanethiol]", "r²SCAN+rVV10": -0.29, "rev-vdW-DF2": -0.25, "optB88-vdW": -0.4}, {"member": "Hhfac [hexafluoroacetylacetone (enol)]", "r²SCAN+rVV10": -0.42, "rev-vdW-DF2": -0.31, "optB88-vdW": -0.49}, {"member": "Hthd [2,2,6,6-tetramethyl-3,5-heptanedione (enol)]", "r²SCAN+rVV10": -0.52, "rev-vdW-DF2": -0.41, "optB88-vdW": -0.63}, {"member": "IMe [1,3-dimethylimidazol-2-ylidene]", "r²SCAN+rVV10": -0.51, "rev-vdW-DF2": -0.46, "optB88-vdW": -0.63}, {"member": "IiPr [1,3-diisopropylimidazol-2-ylidene]", "r²SCAN+rVV10": -0.49, "rev-vdW-DF2": -0.42, "optB88-vdW": -0.61}, {"member": "MeSH [methanethiol]", "r²SCAN+rVV10": -1.24, "rev-vdW-DF2": -0.75, "optB88-vdW": -0.88}, {"member": "MeSO₃H [methanesulfonic acid]", "r²SCAN+rVV10": -1.59, "rev-vdW-DF2": -1.42, "optB88-vdW": -1.63}, {"member": "NMe₃ [trimethylamine]", "note": "It binds more strongly beyond a barrier to its entry.", "r²SCAN+rVV10": -0.45, "rev-vdW-DF2": -0.38, "optB88-vdW": -0.61}, {"member": "OctPO₃H₂ [octylphosphonic acid]", "r²SCAN+rVV10": -0.42, "rev-vdW-DF2": -0.32, "optB88-vdW": -0.51}, {"member": "OctSH [1-octanethiol]", "r²SCAN+rVV10": -0.29, "rev-vdW-DF2": -0.26, "optB88-vdW": -0.41}, {"member": "PhNMe₂ [N,N-dimethylaniline]", "r²SCAN+rVV10": -0.7, "rev-vdW-DF2": -0.51, "optB88-vdW": -0.69}, {"member": "PhPO₃H₂ [phenylphosphonic acid]", "r²SCAN+rVV10": -1.92, "rev-vdW-DF2": -1.51, "optB88-vdW": -1.82}, {"member": "PhSH [benzenethiol]", "r²SCAN+rVV10": -0.89, "rev-vdW-DF2": -0.73, "optB88-vdW": -0.9}, {"member": "Si(nBu)(OH)₃ [butyltrihydroxysilane]", "r²SCAN+rVV10": -0.37, "rev-vdW-DF2": -0.32, "optB88-vdW": -0.49}, {"member": "Si(nPr)(OMe)₃ [trimethoxy(propyl)silane]", "r²SCAN+rVV10": -0.97, "rev-vdW-DF2": -0.76, "optB88-vdW": -1.04}, {"member": "Si(nPr)Cl₃ [trichloro(propyl)silane]", "r²SCAN+rVV10": -2.41, "rev-vdW-DF2": -1.99, "optB88-vdW": -2.05}, {"member": "SiMe₂(C₂H₄CF₃)(NMe₂) [(dimethylamino)dimethyl(3,3,3-trifluoropropyl)silane]", "note": "No sound bound state of the whole precursor was found."}, {"member": "SiMe₂(NMe₂)₂ [bis(dimethylamino)dimethylsilane]", "r²SCAN+rVV10": -0.86, "rev-vdW-DF2": -0.63, "optB88-vdW": -0.85}, {"member": "SiMe₂(nBu)(NMe₂) [butyl(dimethylamino)dimethylsilane]", "note": "It binds more strongly beyond a barrier to its entry.", "r²SCAN+rVV10": -0.57, "rev-vdW-DF2": -0.47, "optB88-vdW": -0.7}, {"member": "SiMe₂(nOct)(NMe₂) [(dimethylamino)dimethyl(octyl)silane]", "note": "It binds more strongly beyond a barrier to its entry.", "r²SCAN+rVV10": -0.37, "rev-vdW-DF2": -0.31, "optB88-vdW": -0.63}, {"member": "SiMe₂(tBu)(NMe₂) [(tert-butyl)(dimethylamino)dimethylsilane]", "note": "It binds more strongly beyond a barrier to its entry.", "r²SCAN+rVV10": -0.49, "rev-vdW-DF2": -0.43, "optB88-vdW": -0.64}, {"member": "SiMe₂Cl₂ [dichlorodimethylsilane]", "r²SCAN+rVV10": -0.49, "rev-vdW-DF2": -0.36, "optB88-vdW": -0.67}, {"member": "aniline", "r²SCAN+rVV10": -3.33, "rev-vdW-DF2": -2.81, "optB88-vdW": -2.8}, {"member": "benzaldehyde", "r²SCAN+rVV10": -1.31, "optB88-vdW": -1.22}, {"member": "benzotriazole", "r²SCAN+rVV10": -2.61, "rev-vdW-DF2": -2.22, "optB88-vdW": -2.3}, {"member": "butanal", "note": "It binds more strongly beyond a barrier to its entry.", "r²SCAN+rVV10": -0.48, "rev-vdW-DF2": -0.42, "optB88-vdW": -0.6}, {"member": "hexyne [3-hexyne]", "r²SCAN+rVV10": -0.49, "rev-vdW-DF2": -0.4, "optB88-vdW": -0.58}, {"member": "iPrOH [isopropanol]", "note": "It binds more strongly beyond a barrier to its entry.", "r²SCAN+rVV10": -0.44, "rev-vdW-DF2": -0.34, "optB88-vdW": -0.52}, {"member": "imidazole", "r²SCAN+rVV10": -1.62, "rev-vdW-DF2": -1.41, "optB88-vdW": -1.62}, {"member": "nPrCOOH [butanoic acid]", "r²SCAN+rVV10": -0.34, "rev-vdW-DF2": -0.3, "optB88-vdW": -0.46}, {"member": "pyridine", "r²SCAN+rVV10": -0.36, "rev-vdW-DF2": -0.33, "optB88-vdW": -0.48}, {"member": "tBuCOOH [pivalic acid]", "r²SCAN+rVV10": -0.58, "rev-vdW-DF2": -0.44, "optB88-vdW": -0.68}, {"member": "thiophene", "r²SCAN+rVV10": -1.11, "rev-vdW-DF2": -0.83, "optB88-vdW": -0.96}, {"member": "toluidine [p-toluidine]", "r²SCAN+rVV10": -1.13, "rev-vdW-DF2": -0.87, "optB88-vdW": -1.07}, {"member": "triazole [1,2,4-triazole]", "r²SCAN+rVV10": -2.68, "rev-vdW-DF2": -2.16, "optB88-vdW": -2.34}]}, {"quantity": "the energy of the fastest reaction's top on the full layer, from the reactants, in eV"}, {"quantity": "the whole precursor's adsorption energy on the layer with one molecule missing, in eV", "methods_and_checks": ["Plane-wave PAW DFT on slabs in the DFT code. Learned potentials proposed the structures, r²SCAN+rVV10 converged them, and any other method is a single point on those. Energies have no zero-point terms. Each member has the fastest of its searched reactions, by transition-state theory at 250 °C and 10 Pa, so the sort can change along the series. A product can fall back until its by-product leaves, or until a further step uses it up, which is assumed to take a second. An H atom that splits off an arriving molecule on a metal is assumed not to return. The layer is one packing in a small periodic cell, on an ideal slab, and a missing molecule repeats in every cell. A real layer has a range of gaps, and boundaries and dirt, and can spread aside to make room. A co-reactant can also change it, as by hydrolysing a silane's remaining ligands. So these numbers don't say whether a real film grows. No barrier in a layer has been checked against a measurement. Forty cases on layers were searched again, from another seed and with twice the effort. In r²SCAN+rVV10, 76 bound states moved by 0.06 eV on average (5% of the binding), and three were lower by 0.2 to 0.9 eV. 126 reactions' tops moved by 0.15 eV (13% of their mean distance from the gas's level): 12 were lower by 0.2 to 1.3 eV, and 14 higher by 0.2 to 1.0. So the fastest rate at 250 °C moved over a hundredfold on 17 of 75 faces. Both searches share their potentials and their rules for sites, and can miss the same path. These are calculated steps on ideal slabs, and no forecast of whether or where a film grows, even where the methods agree. A rule that we built on such steps called 22 of 50 published cases of selective deposition rightly (44%), where always saying “no selectivity” gets 25."], "members": [{"member": "AcOH [acetic acid]", "r²SCAN+rVV10": -1.32, "rev-vdW-DF2": -0.82, "optB88-vdW": -1.09}, {"member": "BuCHCH₂ [1-hexene]", "note": "It binds more strongly beyond a barrier to its entry.", "r²SCAN+rVV10": -0.74, "rev-vdW-DF2": -0.6, "optB88-vdW": -0.91}, {"member": "BuCN [pentanenitrile]", "r²SCAN+rVV10": -3.6, "rev-vdW-DF2": -3.05, "optB88-vdW": -3.14}, {"member": "BuNH₂ [butylamine]", "r²SCAN+rVV10": -3.04, "rev-vdW-DF2": -2.54, "optB88-vdW": -2.66}, {"member": "CF₃COOH [trifluoroacetic acid]", "r²SCAN+rVV10": -0.34, "rev-vdW-DF2": -0.26, "optB88-vdW": -0.43}, {"member": "C₆H₆ [benzene]", "r²SCAN+rVV10": -2.8, "rev-vdW-DF2": -2.31, "optB88-vdW": -2.38}, {"member": "EtI [iodoethane]", "r²SCAN+rVV10": -2.79, "rev-vdW-DF2": -2.29, "optB88-vdW": -2.3}, {"member": "EtOH [ethanol]", "r²SCAN+rVV10": -2.72, "rev-vdW-DF2": -2.13, "optB88-vdW": -2.28}, {"member": "EtSH [ethanethiol]", "r²SCAN+rVV10": -0.31, "rev-vdW-DF2": -0.2, "optB88-vdW": -0.37}, {"member": "Et₂S [diethyl sulfide]", "r²SCAN+rVV10": -2.92, "rev-vdW-DF2": -2.44, "optB88-vdW": -2.53}, {"member": "Et₂S₂ [diethyl disulfide]", "r²SCAN+rVV10": -3.12, "rev-vdW-DF2": -2.64, "optB88-vdW": -2.71}, {"member": "HCOOH [formic acid]", "r²SCAN+rVV10": -2.11, "rev-vdW-DF2": -1.62, "optB88-vdW": -1.8}, {"member": "Hacac [acetylacetone (enol)]", "r²SCAN+rVV10": -1.59, "rev-vdW-DF2": -1.28, "optB88-vdW": -1.49}, {"member": "HexSH [hexanethiol]", "r²SCAN+rVV10": -0.53, "rev-vdW-DF2": -0.45, "optB88-vdW": -0.68}, {"member": "Hhfac [hexafluoroacetylacetone (enol)]", "r²SCAN+rVV10": -2.97, "rev-vdW-DF2": -2.42, "optB88-vdW": -2.39}, {"member": "Hthd [2,2,6,6-tetramethyl-3,5-heptanedione (enol)]", "r²SCAN+rVV10": -3.04, "rev-vdW-DF2": -2.47, "optB88-vdW": -2.61}, {"member": "IMe [1,3-dimethylimidazol-2-ylidene]", "r²SCAN+rVV10": -1.59, "rev-vdW-DF2": -1.0, "optB88-vdW": -0.96}, {"member": "IiPr [1,3-diisopropylimidazol-2-ylidene]", "r²SCAN+rVV10": -3.26, "rev-vdW-DF2": -2.74, "optB88-vdW": -2.83}, {"member": "MeSH [methanethiol]", "r²SCAN+rVV10": -1.91, "rev-vdW-DF2": -1.45, "optB88-vdW": -1.56}, {"member": "MeSO₃H [methanesulfonic acid]", "note": "The full layer's own pose binds less well without the missing molecule.", "r²SCAN+rVV10": -1.42, "rev-vdW-DF2": -1.36, "optB88-vdW": -1.69}, {"member": "NMe₃ [trimethylamine]", "r²SCAN+rVV10": -2.49, "rev-vdW-DF2": -1.97, "optB88-vdW": -2.0}, {"member": "OctPO₃H₂ [octylphosphonic acid]", "r²SCAN+rVV10": -0.52, "rev-vdW-DF2": -0.49, "optB88-vdW": -0.74}, {"member": "OctSH [1-octanethiol]", "note": "It binds more strongly beyond a barrier to its entry.", "r²SCAN+rVV10": -0.35, "rev-vdW-DF2": -0.31, "optB88-vdW": -0.48}, {"member": "PhNMe₂ [N,N-dimethylaniline]", "r²SCAN+rVV10": -3.31, "rev-vdW-DF2": -2.79, "optB88-vdW": -2.83}, {"member": "PhPO₃H₂ [phenylphosphonic acid]", "r²SCAN+rVV10": -3.1, "rev-vdW-DF2": -2.58, "optB88-vdW": -2.63}, {"member": "PhSH [benzenethiol]", "r²SCAN+rVV10": -2.97, "rev-vdW-DF2": -2.53, "optB88-vdW": -2.58}, {"member": "Si(nBu)(OH)₃ [butyltrihydroxysilane]", "note": "It binds more strongly beyond a barrier to its entry.", "r²SCAN+rVV10": -0.47, "rev-vdW-DF2": -0.35, "optB88-vdW": -0.58}, {"member": "Si(nPr)(OMe)₃ [trimethoxy(propyl)silane]", "r²SCAN+rVV10": -3.3, "rev-vdW-DF2": -2.76, "optB88-vdW": -2.84}, {"member": "Si(nPr)Cl₃ [trichloro(propyl)silane]", "r²SCAN+rVV10": -3.0, "rev-vdW-DF2": -2.5, "optB88-vdW": -2.51}, {"member": "SiMe₂(C₂H₄CF₃)(NMe₂) [(dimethylamino)dimethyl(3,3,3-trifluoropropyl)silane]", "r²SCAN+rVV10": -3.2, "rev-vdW-DF2": -2.68, "optB88-vdW": -2.74}, {"member": "SiMe₂(NMe₂)₂ [bis(dimethylamino)dimethylsilane]", "r²SCAN+rVV10": -3.17, "rev-vdW-DF2": -2.64, "optB88-vdW": -2.71}, {"member": "SiMe₂(nBu)(NMe₂) [butyl(dimethylamino)dimethylsilane]", "r²SCAN+rVV10": -3.36, "rev-vdW-DF2": -2.83, "optB88-vdW": -2.92}, {"member": "SiMe₂(nOct)(NMe₂) [(dimethylamino)dimethyl(octyl)silane]", "note": "It binds more strongly beyond a barrier to its entry.", "r²SCAN+rVV10": -0.5, "rev-vdW-DF2": -0.41, "optB88-vdW": -0.61}, {"member": "SiMe₂(tBu)(NMe₂) [(tert-butyl)(dimethylamino)dimethylsilane]", "r²SCAN+rVV10": -3.18, "rev-vdW-DF2": -2.67, "optB88-vdW": -2.74}, {"member": "SiMe₂Cl₂ [dichlorodimethylsilane]", "note": "No sound bound state of the whole precursor was found."}, {"member": "aniline", "r²SCAN+rVV10": -3.45, "rev-vdW-DF2": -2.94, "optB88-vdW": -2.9}, {"member": "benzaldehyde", "r²SCAN+rVV10": -1.63, "rev-vdW-DF2": -1.28, "optB88-vdW": -1.45}, {"member": "benzotriazole", "r²SCAN+rVV10": -3.1, "rev-vdW-DF2": -2.63, "optB88-vdW": -2.67}, {"member": "butanal", "r²SCAN+rVV10": -2.58, "rev-vdW-DF2": -2.11, "optB88-vdW": -2.09}, {"member": "hexyne [3-hexyne]", "note": "It binds more strongly beyond a barrier to its entry.", "r²SCAN+rVV10": -0.44, "rev-vdW-DF2": -0.36, "optB88-vdW": -0.52}, {"member": "iPrOH [isopropanol]", "r²SCAN+rVV10": -3.42, "rev-vdW-DF2": -2.93, "optB88-vdW": -3.01}, {"member": "imidazole", "r²SCAN+rVV10": -2.71, "rev-vdW-DF2": -2.33, "optB88-vdW": -2.51}, {"member": "nPrCOOH [butanoic acid]", "r²SCAN+rVV10": -0.34, "rev-vdW-DF2": -0.3, "optB88-vdW": -0.46}, {"member": "pyridine", "r²SCAN+rVV10": -0.33, "rev-vdW-DF2": -0.28, "optB88-vdW": -0.43}, {"member": "tBuCOOH [pivalic acid]", "r²SCAN+rVV10": -0.55, "rev-vdW-DF2": -0.45, "optB88-vdW": -0.68}, {"member": "thiophene", "r²SCAN+rVV10": -1.83, "rev-vdW-DF2": -1.43, "optB88-vdW": -1.41}, {"member": "toluidine [p-toluidine]", "r²SCAN+rVV10": -3.1, "rev-vdW-DF2": -2.63, "optB88-vdW": -2.64}, {"member": "triazole [1,2,4-triazole]", "r²SCAN+rVV10": -2.81, "rev-vdW-DF2": -2.28, "optB88-vdW": -2.33}]}, {"quantity": "the energy of the fastest reaction's top on the layer with one molecule missing, from the reactants, in eV"}]}